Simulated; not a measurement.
{"formula": "Nb7Se12", "space_group": "C2/m", "property": "magnetic ground state among collinear orders", "method": {"name": "r²SCAN+rVV10", "program": "dft", "known_error": "On metals with no moment on V to Ni or in an f shell in our tests, it told rightly whether a magnet has a net moment or is an antiferromagnet in 4 of 7, gave moments to 7 of 18 that have no magnetic order, and made weak magnets' moments several times too large. Its competing phases and elements may have used one too. Put on one zero, their energies agreed within 0.13 meV per atom in nine of ten, but about one magnetic run in fifty ended in another state."}, "notes": ["The moments are spins alone, and a site's is that within a sphere whose radius is about 0.4 of its atom's shortest bond.", "A label such as Nb1 counts that element's sites, in the structure's order.", "r²SCAN+rVV10 can give a metal moments that are too large, or that the real one lacks, and can choose the wrong order."], "caution": "Some of these results are doubtful; see the notes after them.", "structure": {"cell": {"a": 6, "b": 10.391, "c": 13.195, "beta": 98.68}, "sites": [["Nb", "2a", 0, 0, 0], ["Nb", "4i", 0.0837, 0, 0.252], ["Nb", "8j", 0.0841, 0.3334, 0.253], ["Se", "4i", 0.2062, 0, 0.6203], ["Se", "4i", 0.2975, 0, 0.8765], ["Se", "8j", 0.2104, 0.1692, 0.1235], ["Se", "8j", 0.2076, 0.3338, 0.6203]], "relaxed_in": "r²SCAN+rVV10", "starting_structure": "a guess, made by putting other elements into another crystal's structure, and relaxing or resizing it with learned potentials"}, "values": {"magnetic_order": "antiferromagnetic", "kind_of_order_is_decided_in_this_method": false, "net_moment_μB_per_formula_unit": 0.0, "site_moments_μB": {"Nb1": [0.94, -0.94], "Nb2": [0.07, -0.07], "Nb3": [0.08, -0.08]}, "list_of_orders": [{"order": "parallel spins", "energy_meV_per_magnetic_atom": 0}, {"order": "the ground state's order (spins opposed in none of the Nb1–Nb1 pairs at 6.00 Å and all at 13.20 Å)", "energy_meV_per_magnetic_atom": 1.3}, {"order": "spins opposed in 1/3 of the Nb1–Nb1 pairs at 6.00 Å and none at 13.20 Å", "energy_meV_per_magnetic_atom": 6.5}, {"order": "spins opposed in 2/3 of the Nb1–Nb1 pairs at 6.00 Å and all at 13.20 Å", "energy_meV_per_magnetic_atom": 15.0}]}, "ground_state": {"method": "r²SCAN+rVV10", "program": "dft", "energy_above_hull_meV_per_atom": 11}, "notes_on_the_results": {"notes": ["By their coarse meshes of k-points, the list's energies can be several meV off.", "The magnetic order is undecided, since the lowest states are too close to rank with confidence. One of them has a net moment of 0.5 μB per formula unit, and the values are for another. Spins are parallel out to 12.00 Å, and opposed in all of the Nb1–Nb1 pairs at 13.19 Å and in all at 13.65 Å. The spins form alternating (001) layers, 13.0 Å apart. With its spins parallel, the net moment is 0.47 μB per formula unit, which counts the spin outside the spheres too.", "This is the lowest state found from eight collinear starts. The list's distances and energies, per magnetic atom, are from rougher runs with fewer k-points, on the structure relaxed from parallel spins. With the two compared states relaxed and with the full k-points, this state lies 2.6 meV per magnetic atom below parallel spins. The list leaves out further states, from +15.3 up. The atoms that count as magnetic here are 1/7 of the Nb."]}}